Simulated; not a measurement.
{"reaction": "ZrCl4 + GeH2 → Zr(GeH2Cl)Cl3", "what": "Insertion in the gas: GeH2 inserts into the Zr–Cl bond.", "about": "One reaction of two uncharged molecules in the gas. The first is a precursor for atomic layer or chemical vapour deposition, a fragment of one or the product of its earlier exchanges, and the other a co-reactant, etchant, by-product or radical that it may meet. Such reactions run where doses overlap, and are only analogues of those on a surface. The reaction was listed by rule, so the same pair may react faster in another way, and its molecules may never have been made. Each is taken as a monomer, though some, such as BH3 and many of Al's, dimerise. Formulas show which atoms are joined, and no multiple bonds.", "method": {"program": "PySCF 2.15.1, in Gaussian basis sets with density fitting. Elements beyond Kr have scalar-relativistic core potentials, and lighter ones no relativity.", "search": "The learned potential OrbMol-v2 searched each molecule's shapes, conformers and spins. It sought the path from random guesses with the bonds half made, and by drawing the free molecules together, and followed each saddle down on both sides. Isomers of one complex are taken to interconvert freely.", "structures": "The lowest few forms of each molecule and the lowest path's saddles were relaxed in ωB97X-D3(BJ), in def2-TZVP with def2-SVP on C and H. So were that path's intermediates, and the reactants' complex and the deepest one where the potential binds them by over 34 kJ/mol, in one whole spin. That functional also gave the harmonic vibrations (by finite differences), the dipoles, the Mayer bond orders and the Hirshfeld charges, whose free atoms are spherical, spin-restricted Hartree–Fock ones.", "energies": "Single points on those structures in def2-TZVPD, with no counterpoise correction. ωB97M-V is the main method, and each molecule has the spin that is lowest in it. Open shells are unrestricted, and so is a singlet saddle, pair's complex or molecule with a partly filled d shell, where ωB97X-D3(BJ) finds that lower. Those states were tested for stability only in that functional, from which the others start. The d⁰ molecules of Cr, Ru and Os were tested too, unless a doubt says otherwise, but are taken as open shells only where all four functionals prefer that by 8 kJ/mol or more, since exact exchange favours it. Other singlet molecules are restricted and untested. r²SCAN has no exact exchange, and usually puts barriers too low. Spin–orbit coupling is left out, but for the levels of free O, OH and halogen atoms, which are from separate first-order PBE0 runs in our DFT code.", "CCSD(T)": "On restricted Hartree–Fock orbitals with a frozen core, in def2-TZVPP, plus MP2's change on going to def2-QZVPP. It isn't extrapolated to a complete basis. Transition metals' outer s and p shells, and the d shells of Ga to Br and In to I, are correlated in these valence bases with no counterpoise correction, which overbinds their saddles and complexes (by up to 26 kJ/mol, or 39%, in a few tests in MP2).", "thermal_terms": "Ideal gases at 1 bar, of rigid rotors with unscaled harmonic vibrations, each in one conformer. The entropy of modes under about 100 cm⁻¹ is damped by Grimme's formula. All the methods share these terms.", "rates": "Transition-state theory from the free reactants over each saddle, with Eckart's tunnelling. That is in series with their meeting, as hard spheres 5 Å across, and with the products' parting, by detailed balance with such a meeting (or for a single product, with its falling apart at kT/h). They're forward rates, in the limit of high pressure, with any complex in a steady state. An error of 10 kJ/mol changes one eightfold at 300 °C. The shared entropies' error can be tenfold too, and isn't in the spread."}, "known_errors": ["Against measurements on small molecules, ωB97M-V missed three of our five marks. Its reaction enthalpies are off by 7 kJ/mol on average (8%) in 27 cases with no transition metal, which passed, and by 20 (24%) in 14 with one, which missed. Its 16 rates of abstraction are off threefold on average, which passed. Its 12 other rates are off twentyfold, and their changes between like cases by 106%, which missed. The worst are its only two of transition metals: Ti(NMe2)4 with NH3 is ten million times too slow, for no known reason, and Fe(CO)4 with H2, which changes spin, 20,000 times too fast. Its 20 activation energies are off by 7 kJ/mol (42%), which missed. In that order CCSD(T), which lacks that Ti case, is off by 6%, 16%, elevenfold, eightfold and 21%. Four more cases have no calculated rate. Nearly all the rates are of silanes and germanes, and none is of Mo, W, Ru, Rh or Ir, nor of an exchange between centres, a silylation, an addition to an oxo or a transfer of O.", "In 47 random cases with a rate, most of them small, a separate search from other random starts gave one over ten times higher in 1 (2%), by 300,000 times, and over ten times lower in 2.", "DFT refines only the potential's lowest saddle for a stage, unless that fails. "], "molecules": {"ZrCl4": {"spin": "singlet", "reacting_bonds": ["Zr–Cl 2.31 Å, order 1.12"], "charges_e": ["Zr +0.63"], "dipole_D": 0.01, "symmetry_number": 12}, "GeH2": {"spin": "singlet", "dipole_D": 0.05, "symmetry_number": 2}, "Zr(GeH2Cl)Cl3": {"spin": "singlet", "reacting_bonds": ["Zr–Ge 2.68 Å, order 0.75", "Ge–Cl 2.33 Å, order 0.67"], "charges_e": ["Zr +0.50", "Ge +0.20"], "dipole_D": 2.78, "symmetry_number": 1}}, "the_parted_bond_in_the_product": "Zr–Cl 2.59 Å, order 0.53", "reaction_enthalpy_at_298_K_kJ_mol": {"ωB97M-V": -87.7, "PW6B95-D3(BJ)": -95.0, "PBE0-D3(BJ)": -104.1, "r²SCAN-D4": -104.2, "CCSD(T)": -94.1, "range": "16.5 kJ/mol, 17% of their mean size", "signs": "agree"}, "of_which_zero_point_kJ_mol": 12.9, "reaction_entropy_at_298_K_J_mol_K": -142.9, "ωB97M-V_reaction_free_energy_at_1_bar_kJ_mol": {"100 °C": -34.0, "200 °C": -19.2, "300 °C": -4.6, "400 °C": 10.0}, "paths": [{"whole_spin": "singlet", "tries": 64, "path": "The lowest found. A lower one may exist.", "stages": [{"no_barrier": "On the potential the free reactants can fall together into the product with no barrier. ωB97X-D3(BJ) single points at 25 places on that approach, from +1 to -133 kJ/mol over those molecules in their lowest spins, show none over 4 kJ/mol, though one between two of them wouldn't show, and that functional and basis tend to bind more than ωB97M-V does."}]}], "rates": {"no_saddle": "The methods enter only by the reaction's free energy, so their agreement says nothing of the rate's error.", "°C": [100, 200, 300, 400], "log10_rate_constant_cm3_per_molecule_and_s": {"hard spheres": [-9.5, -9.5, -9.4, -9.4]}, "ωB97M-V_log10_chance_per_collision": [0.0, 0.0, 0.0, 0.0], "ωB97M-V_limited_at_300_°C_by": "the reactants' meeting, so this is only a ceiling, and the need to line up can make the real rate far lower"}, "doubts": ["A single product has to lose its energy in collisions, so at a reactor's low pressure the rate can be far lower, or the product may fall apart in another way."], "notes_on_the_results": {"doubts": ["In the product the parted bond is only 0.28 Å longer than it was, so some of it remains, as a bridge or as in a σ complex."]}, "run_times": ["search over shapes, conformers and spins, with the learned potential OrbMol-v2, 3 runs (3 to 8 atoms): 9 to 27 s each on 4 vCPUs (AMD EPYC, Intel Xeon).", "ωB97X-D3(BJ) relaxations and vibrations, and single points in four functionals, in PySCF, 2 runs (5 to 8 atoms): 164 to 1,077 s each on 8 vCPUs (AMD EPYC).", "ωB97X-D3(BJ) relaxations and vibrations, and single points in four functionals, in PySCF (3 atoms): 19 s on 4 vCPUs (AMD EPYC).", "search for a reaction's path, with the learned potential OrbMol-v2 (8 atoms): 172 s on 16 vCPUs (AMD EPYC).", "ωB97X-D3(BJ) single points along a path, in PySCF (8 atoms): 394 s on 8 vCPUs (AMD EPYC).", "CCSD(T) in a triple-zeta basis, and MP2 in that and a quadruple-zeta one, in PySCF (5 atoms): 273 s on 8 vCPUs (AMD EPYC).", "CCSD(T) in a triple-zeta basis, and MP2 in that and a quadruple-zeta one, in PySCF (3 atoms): 7 s on 4 vCPUs (AMD EPYC).", "CCSD(T) in a triple-zeta basis, and MP2 in that and a quadruple-zeta one, in PySCF (8 atoms): 1,671 s on 16 vCPUs (AMD EPYC)."]}